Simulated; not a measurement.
{"property": "segregation of a dopant, solute or vacancy to a planar fault", "host": "CdTe", "host_structure": "zinc-blende", "fault": "coherent twin boundary on (1 1 1)", "guest": "As on a site of Te, at a charge of −1", "series": ["Guests on sites of Te at the coherent twin boundary on (1 1 1) in zinc-blende CdTe"], "definition": "A segregation energy is that of the cell with the guest at a site, less that with it at the reference, 9.0 Å from the fault's middle. A negative one means that the fault binds the guest. The twin is a rotated one, which keeps the crystal's polarity. The cell has a uniform background of opposite charge, and no free carriers. The record is for this charge alone, which needn't be the stable one. The fault is polar: in r²SCAN an electron's potential energy steps by +0.008 eV across it, as the height rises towards the cation face. So a negative guest lies 0.008 eV higher anywhere above the fault, until free carriers screen the step. Its energies are shifted to count from the crystal on the other side, with the repeated cell's own field taken out. Every method takes r²SCAN's step, so they agree more than they otherwise would.", "method": "r²SCAN, with plane waves and PAW, in a fixed periodic cell of 240 sites, in which the faults lie 19 Å apart and the guest 16.1 Å from its images. The learned potential PET-MAD, which knows no charge, relaxed 20 starts, with the guest or its neighbours pushed off each site. r²SCAN relaxed every atom, from each ideal site, shaken and without symmetry. The plane waves faded out smoothly about a cutoff of 390 eV, with Gaussian smearing of 0.01 eV, and energies are taken to zero width. The k-mesh was 2×2×1, shifted off Γ. The DFT code's search for lower electronic states ran on each final structure, and included magnetic ones. HSE06 and PBEsol repeated the main sites as single points on r²SCAN's structures, at 300 and 300 eV. The structures were scaled by 0.990 for PBEsol, which brings the pure host to that functional's own volume. There is no spin–orbit coupling, and no vibration or temperature. Neighbours are listed out to 3.46 Å, or to 1.22 times the nearest one's distance if that is more.", "known_errors": "No segregation energy has been checked against a measurement. Wider or longer cells moved ten guests' energies by 0.003 eV (3%) on average, and at most by 0.019. A search with about three times the starts, and harder shakes, changed one of 32 cases drawn at random by over 0.01 eV: an interstitial H, by 0.08. None of those guests had a lone pair.", "segregation_energy_on_the_site_nearest_the_fault's_middle_eV": {"r2SCAN": 0.017, "HSE06": 0.015, "PBEsol": 0.017}, "agreement": "The methods agree on the sign. They span 0.002, or 12% of their mean size.", "lowest_site_near_the_fault": {"height_ang": -2.37, "segregation_energy_eV": {"r2SCAN": 0.008, "HSE06": 0.007, "PBEsol": 0.009}}, "sites": [{"height_ang": 1.42, "segregation_energy_eV": {"r2SCAN": 0.017, "HSE06": 0.015, "PBEsol": 0.017}, "r2SCAN": {"without_the_guest": {"stacking": "hexagonal", "neighbours_ang": "4 Cd at 2.841", "bader_charge_e": -0.62}, "neighbours_ang": "4 Cd at 2.582", "move_off_the_site_ang": 0.0, "bader_charge_e": -0.74, "gap_on_a_mesh_that_misses_the_band_edges_eV": 1.53}}, {"height_ang": -2.37, "segregation_energy_eV": {"r2SCAN": 0.008, "HSE06": 0.007, "PBEsol": 0.009}, "r2SCAN": {"without_the_guest": {"stacking": "cubic", "neighbours_ang": "4 Cd at 2.841", "bader_charge_e": -0.62}, "neighbours_ang": "4 Cd at 2.582", "move_off_the_site_ang": 0.01, "bader_charge_e": -0.74, "gap_on_a_mesh_that_misses_the_band_edges_eV": 1.54}}, {"height_ang": 5.21, "segregation_energy_eV": {"r2SCAN": 0.008, "HSE06": 0.008, "PBEsol": 0.007}, "r2SCAN": {"without_the_guest": {"stacking": "cubic", "neighbours_ang": "4 Cd at 2.840", "bader_charge_e": -0.62}, "neighbours_ang": "4 Cd at 2.580", "move_off_the_site_ang": 0.0, "bader_charge_e": -0.74, "gap_on_a_mesh_that_misses_the_band_edges_eV": 1.54}}, {"height_ang": -6.16, "segregation_energy_eV": {"r2SCAN": 0.0}, "r2SCAN": {"without_the_guest": {"stacking": "cubic", "neighbours_ang": "4 Cd at 2.840", "bader_charge_e": -0.62}, "neighbours_ang": "4 Cd at 2.580", "move_off_the_site_ang": 0.0, "bader_charge_e": -0.74, "gap_on_a_mesh_that_misses_the_band_edges_eV": 1.54}}, {"height_ang": 8.99, "role": "the reference", "stands_at_eV": 0.008, "r2SCAN": {"without_the_guest": {"stacking": "cubic", "neighbours_ang": "4 Cd at 2.840", "bader_charge_e": -0.62}, "neighbours_ang": "4 Cd at 2.580", "move_off_the_site_ang": 0.0, "bader_charge_e": -0.74, "gap_on_a_mesh_that_misses_the_band_edges_eV": 1.54}}], "clean_fault_r2SCAN": {"energy_mJ_per_m2": 4.6, "expansion_along_the_normal_ang": 0.01, "volume_for_each_site_ang3": 35.27}, "perfect_crystal_r2SCAN": {"space_group": "F-43m (216)", "unstrained_cell_to_which_the_indices_refer": {"a_ang": 6.558, "b_ang": 6.558, "c_ang": 6.558, "alpha": 90.0, "beta": 90.0, "gamma": 90.0}, "bulk_modulus_at_fixed_shape_and_sites_GPa": 40, "unstrained_gap_eV": 1.17}, "structures_r2SCAN": {"about": "The atoms are those nearest the guest, in Å from it, with z along the fault's normal.", "cell_ang": [[13.911, -8.031, 0.0], [0.0, 16.063, 0.0], [0.0, 0.0, 37.88]], "at_a_height_of_1.42_ang": ["As 0.000 0.000 0.000", "Cd 2.109 1.218 0.854", "Cd -0.001 -2.436 0.854", "Cd -2.109 1.218 0.855", "Cd -0.001 0.000 -2.584", "Te 2.316 1.338 3.739", "Te 0.000 -2.675 3.739", "Te -2.317 1.338 3.739", "Te 2.282 -3.995 0.013", "Te 2.318 3.975 0.013", "Te 4.602 0.021 0.013", "Te -2.283 -3.996 0.013", "Te -4.602 0.021 0.013", "Te -2.319 3.974 0.013", "Te 2.284 1.318 -3.777", "Te 0.000 -2.638 -3.778", "Te -2.285 1.319 -3.778"], "at_the_reference": ["As 0.000 0.000 0.000", "Cd -0.001 0.000 -2.580", "Cd 2.110 1.218 0.850", "Cd -0.001 -2.436 0.851", "Cd -2.110 1.219 0.850", "Te 2.316 1.338 3.736", "Te 0.000 -2.675 3.737", "Te -2.318 1.337 3.737", "Te 2.284 -1.318 -3.766", "Te 0.001 2.638 -3.767", "Te -2.285 -1.319 -3.767", "Te 2.283 -3.995 0.013", "Te 2.318 3.976 0.013", "Te 4.602 0.019 0.013", "Te -4.602 0.019 0.014", "Te -2.285 -3.995 0.013", "Te -2.319 3.976 0.013"]}, "run_times": ["r²SCAN relaxation of the perfect crystal, in the DFT code (2 atoms): 9 s on 8 vCPUs (AMD EPYC).", "r²SCAN relaxation of a fault, with single points of it and of the perfect crystal, in the DFT code, 2 runs (20 to 36 atoms): 92 to 257 s each on 16 vCPUs (AMD EPYC).", "a search of a guest's sites and forms on the learned potential PET-MAD (240 atoms): 84 s on 16 vCPUs (Intel Xeon).", "r²SCAN runs of the wide cell without a guest, in the DFT code, 2 runs (240 atoms): 137 to 356 s each on 16 vCPUs (AMD EPYC, AMD EPYC 9755).", "r²SCAN relaxation and single point of a guest at one site, in the DFT code, 5 runs (240 atoms): 38 to 40 s each on one H100.", "HSE06 single points on r²SCAN's structures, in the DFT code (240 atoms): 257 s on one H100.", "PBEsol search for the perfect crystal's volume, in the DFT code (2 atoms): 4 s on 8 vCPUs (AMD EPYC).", "PBEsol single points on r²SCAN's structures, in the DFT code, 4 runs (240 atoms): 487 to 904 s each on 16 vCPUs (AMD EPYC 9755, Intel Xeon, Intel Xeon 6975P-C)."]}